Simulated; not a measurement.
{"material": "P6₃mc ZnO(0001)A on P6₃/mmc InGaO₃(0001)", "family": "junctions of semiconductors and insulators", "design": {"substrate": "InGaO3", "film": "ZnO", "fit": 1}, "method": "One abrupt interface between two stoichiometric slabs in vacuum, at 0 K, with the film strained to the substrate. Indices are on the axes of each space group's standard setting. Each crystal was relaxed beforehand in r²SCAN+rVV10 in VASP. The learned potential PET-MAD ranked its faces and endings, and with D3 chose the arrangement, and but for magnetic metals and some other magnets set the film's thinning and inner displacements and each slab's far face, which DFT holds as they are. r²SCAN+rVV10 in our DFT code (PAW, 480 eV, dipole correction) relaxed up to 6 Å on each side of the interface, and the same atoms of each slab alone, for up to three pairs of endings. The values are those of the pair with the highest work of separation less the cost of its two cuts, which is the potential's less what the bare slabs gain in DFT. Band edges are those of the unstrained bulk crystals in HSE06, plus any spin–orbit shift from r²SCAN in VASP, lined up by the atoms' potentials in each slab's middle, and followed to the interface along any field there.", "check_against_measurements": {"summary": "The valence offsets were compared with published measurements on 103 pairs, whatever face was measured, and the conduction offsets on 40, many of them derived from measured gaps. They were 0.91 and 0.93 eV off (root mean square). Half of the valence offsets were within 0.38 eV, but 19 missed by over 1 eV, and the worst by 3.9 eV. Sorted afterwards, those with a face that is said to be made neutral by a partly filled plane, or with a warning of a field, did no better than predicting no change, and those with a gap of over 6 eV were about 1.2 eV off. The work and the dipole are unchecked. About a fifth of the library was added after this comparison: most of its magnets, ordered alloys and semimetals, every crystal of over 24 atoms, and those with Pr, Nd or a noble gas.", "properties": {"valence offset": {"bar": "missed, with a mean error in a change of 0.92 eV, against a bar of 0.35 and 1.76 for predicting no change", "least_change_taken_as_resolved": "0.95 eV"}, "conduction offset": {"bar": "missed, with a mean error in a change of 0.70 eV, against a bar of 0.35 and 1.42 for predicting no change", "least_change_taken_as_resolved": "0.95 eV"}}}, "warnings": ["Nothing tests how far the two crystals would react in time, or whether this interface could be grown. Other faces, endings or oxygen contents can give very different values."], "caution": "Some of these results are doubtful; see the notes after them.", "substrate": {"formula": "InGaO3", "space_group": "P6_3/mmc", "lattice_lengths_A": [3.322, 3.322, 12.027], "face": "(0001)", "cells_in_the_ending": 2, "outer_planes_before_relaxing": "GaO, O₂ at 2.0 Å", "on_the_relaxed_bare_face": "each element's outermost atom lies at a depth of 0.0 Å for O, 0.7 Å for Ga and 3.5 Å for In", "hse06_gap_eV": 3.3, "r2scan_rvv10_gap_without_spin_orbit_coupling_eV": 2.19, "spin_orbit_coupling_included": true, "bare_ionisation_energy_eV": 8.01, "bare_electron_affinity_eV": 4.71}, "film": {"formula": "ZnO", "space_group": "P6_3mc", "lattice_lengths_A": [3.232, 3.232, 5.202], "face": "(0001)A", "cells_in_the_ending": 4, "outer_planes_before_relaxing": "O, Zn₄ at 2.0 Å, O₄ at 2.6 Å", "on_the_relaxed_bare_face": "each element's outermost atom lies at a depth of 0.0 Å for O and 1.0 Å for Zn", "note": "The lattice lengths are the unstrained crystal's, and the bare levels the strained film's.", "hse06_gap_eV": 2.52, "r2scan_rvv10_gap_without_spin_orbit_coupling_eV": 1.19, "spin_orbit_coupling_included": true, "bare_ionisation_energy_eV": 7.22, "bare_electron_affinity_eV": 4.7}, "fit": "4 cells of ZnO(0001)A on 4 of InGaO₃(0001), with [1-210] along [11-20], in 38.2 Å² and 132 atoms; the film is strained by +2.8% and +2.8% in the plane and −2.9% along its normal", "values": {"valence_offset_eV": 0.67, "conduction_offset_eV": -0.1, "work_of_separation_J_per_m2": 1.79, "shortest_distance_across_A": 1.8, "interface_dipole_eV": -0.12, "alignment": "between types I and II, as the two conduction edges are nearly level"}, "standard_errors": {"valence_offset_eV": 0.14, "conduction_offset_eV": 0.14, "interface_dipole_eV": 0.14}, "definitions": {"valence_offset_eV": "The film's valence edge less the substrate's.", "conduction_offset_eV": "The film's conduction edge less the substrate's.", "work_of_separation_J_per_m2": "The energy to part the interface into two relaxed slabs, with the film still strained.", "shortest_distance_across_A": "The shortest distance between an atom of the substrate and one of the film.", "interface_dipole_eV": "How far joining raises the film's levels against the substrate's, from where a common vacuum level puts them.", "standard_errors": "Rough allowances for tied endings, a field in a slab, charge in r²SCAN's bands or a semimetal's gap on the k-mesh. They aren't statistical, and leave out the method's own error."}, "search": ["the learned potential PET-MAD, with D3's dispersion, relaxed 32 placings of 2 pairs of endings, and has a work of separation of 1.82 J/m² for this one", "InGaO₃(0001) is made neutral by a partly filled outer plane, and ends, before relaxing and in 2 cells of its face, in GaO, O₂ at 2.0 Å", "ZnO(0001)A is made neutral by a partly filled outer plane, and ends, before relaxing and in 4 cells of its face, in O, Zn₄ at 2.0 Å, O₄ at 2.6 Å"], "other_endings": ["in the same DFT with ZnO ending in Zn₃, O₄ at 0.6 Å, Zn₄ at 2.6 Å, which ranks 0.87 J/m² behind: valence offset +1.87 eV, conduction offset +1.10 eV, dipole +0.18 eV and work of separation 0.90 J/m², with a bare ionisation energy of 6.32 eV for ZnO and O–Ga nearest across (its joined cell's furthest atom, of Ga, moved 1.56 Å; less sure, for a field in a slab, next to no gap in the joined cell, states deep in a bare slab's gap and a rearranged joined cell)"], "bonding": "shortest distance across 1.80 Å (O–Ga, the film's atom first); contacts within 1.17 times their covalent radii and 0.7 Å of both atoms' shortest: O–Ga 2.6 per nm² at 1.80 Å, Zn–O 5.2 per nm² at 1.94–1.95 Å", "structure": {"cell_A": [[-6.643, 0.0, 0.0], [3.322, -5.753, 0.0], [0.0, 0.0, 56.0]], "symbols": "Ga O O O In In O O Ga O Ga O O O In In O O Ga O Ga O O O In In O O O Ga Ga O O O In In O O Ga O Ga O O O In In O O Ga O Ga O O O In In O O O Ga O O O Zn Zn Zn Zn O O O O Zn Zn Zn Zn O O O O Zn Zn Zn Zn O O O O Zn Zn Zn Zn O O O O Zn Zn Zn Zn O O O O Zn Zn Zn Zn O O O O Zn Zn Zn Zn O O O O Zn Zn Zn Zn O O O O Zn Zn Zn Zn O", "substrate_atoms": 60, "positions_from_the_learned_potential_A": [[-1.29, -4.58, 7.85], [-2.06, -3.11, 7.15], [-0.04, -1.94, 9.72], [-1.62, -4.77, 9.64], [1.62, -2.9, 10.67], [-1.63, -2.86, 10.83], [-1.67, -0.96, 11.84], [-3.31, -3.83, 11.76], [-1.66, -0.96, 13.75], [1.66, -2.88, 13.75], [-3.32, -3.84, 13.75], [-1.66, -2.88, 13.75], [-1.66, -0.96, 15.71], [-3.32, -3.84, 15.71], [1.66, -2.88, 16.76], [-1.66, -2.88, 16.76], [-0.0, -1.92, 17.81], [-1.66, -4.79, 17.81], [-0.0, -1.92, 19.77], [1.66, -2.88, 19.77], [-1.66, -4.79, 19.77], [-1.66, -2.88, 19.77], [-0.02, -1.92, 21.66], [-1.59, -4.79, 21.81], [-4.97, -2.89, 22.59], [-1.67, -2.84, 22.88], [-1.66, -0.91, 23.79], [-3.36, -3.93, 23.8], [1.82, -3.16, 26.22], [-3.3, -4.23, 25.65], [-2.95, -1.71, 7.85], [-3.72, -0.23, 7.15], [1.62, -4.82, 9.72], [-3.28, -1.89, 9.64], [-0.04, -0.02, 10.67], [0.03, -5.73, 10.83], [-0.01, -3.84, 11.84], [-4.97, -0.95, 11.76], [-0.0, -3.84, 13.75], [0.0, 0.0, 13.75], [-4.98, -0.96, 13.75], [-3.32, 0.0, 13.75], [-0.0, -3.84, 15.71], [-4.98, -0.96, 15.71], [0.0, 0.0, 16.76], [-3.32, 0.0, 16.76], [1.66, -4.79, 17.81], [-3.32, -1.92, 17.81], [1.66, -4.79, 19.77], [0.0, 0.0, 19.77], [-3.32, -1.92, 19.77], [-3.32, 0.0, 19.77], [1.61, -4.8, 21.7], [-3.31, -1.91, 21.72], [-0.03, -0.04, 22.69], [-3.33, -0.0, 22.93], [0.1, -3.44, 23.97], [-5.06, -1.08, 23.86], [0.07, -0.42, 26.13], [0.63, -2.04, 25.27], [-5.05, -1.39, 48.85], [-1.67, -1.4, 48.84], [-3.36, -4.32, 48.85], [-4.75, -3.17, 48.34], [-3.36, -0.77, 48.34], [-0.04, -0.45, 48.42], [-1.97, -3.18, 48.34], [1.61, -3.34, 46.4], [-3.36, -0.44, 46.4], [-0.04, -0.45, 46.36], [-1.69, -3.34, 46.4], [-0.04, -4.29, 45.84], [-5.04, -1.4, 45.84], [-1.67, -1.4, 45.84], [-3.36, -4.32, 45.84], [-0.04, -4.29, 43.86], [-5.02, -1.41, 43.86], [-1.7, -1.41, 43.86], [-3.36, -4.29, 43.86], [1.62, -3.33, 43.33], [-3.36, -0.45, 43.33], [-0.04, -0.45, 43.33], [-1.7, -3.33, 43.33], [1.62, -3.33, 41.34], [-3.36, -0.45, 41.34], [-0.04, -0.45, 41.34], [-1.7, -3.33, 41.34], [-0.04, -4.29, 40.81], [-5.02, -1.41, 40.81], [-1.7, -1.41, 40.81], [-3.36, -4.29, 40.81], [-0.04, -4.29, 38.81], [-5.02, -1.41, 38.81], [-1.7, -1.41, 38.81], [-3.36, -4.29, 38.81], [1.62, -3.33, 38.28], [-3.36, -0.45, 38.28], [-0.04, -0.45, 38.28], [-1.7, -3.33, 38.28], [1.62, -3.33, 36.29], [-3.36, -0.45, 36.29], [-0.04, -0.45, 36.29], [-1.7, -3.33, 36.29], [-0.04, -4.29, 35.76], [-5.02, -1.41, 35.76], [-1.7, -1.41, 35.76], [-3.36, -4.29, 35.76], [-0.04, -4.29, 33.76], [-5.02, -1.41, 33.76], [-1.7, -1.41, 33.76], [-3.36, -4.29, 33.76], [1.62, -3.33, 33.23], [-3.36, -0.45, 33.23], [-0.04, -0.45, 33.23], [-1.7, -3.33, 33.23], [1.63, -3.32, 31.25], [-3.36, -0.45, 31.23], [-0.04, -0.45, 31.26], [-1.7, -3.33, 31.25], [-0.04, -4.26, 30.71], [-5.04, -1.42, 30.72], [-1.68, -1.43, 30.7], [-3.36, -4.29, 30.66], [-0.02, -4.28, 28.73], [-5.02, -1.39, 28.73], [-1.7, -1.41, 28.71], [-3.38, -4.31, 28.72], [1.63, -3.32, 28.13], [-3.35, -0.44, 28.44], [-0.04, -0.45, 28.07], [-1.69, -3.33, 28.05], [-1.78, -3.47, 26.21]], "relaxed_positions_A": [[-1.29, -4.58, 7.85], [-2.06, -3.11, 7.15], [-0.04, -1.94, 9.72], [-1.62, -4.77, 9.64], [1.62, -2.9, 10.67], [-1.63, -2.86, 10.83], [-1.67, -0.96, 11.84], [-3.31, -3.83, 11.76], [-1.66, -0.96, 13.75], [1.66, -2.88, 13.75], [-3.32, -3.84, 13.75], [-1.66, -2.88, 13.75], [-1.66, -0.96, 15.71], [-3.32, -3.84, 15.71], [1.66, -2.88, 16.76], [-1.66, -2.88, 16.76], [0.0, -1.92, 17.81], [-1.66, -4.79, 17.81], [0.0, -1.92, 19.77], [1.66, -2.88, 19.77], [-1.66, -4.79, 19.77], [-1.66, -2.88, 19.77], [-0.02, -1.92, 21.66], [-1.59, -4.79, 21.81], [-4.97, -2.89, 22.59], [-1.66, -2.84, 22.89], [-1.66, -0.91, 23.8], [-3.36, -3.93, 23.8], [1.81, -3.17, 26.22], [-3.34, -4.25, 25.64], [-2.95, -1.71, 7.85], [-3.72, -0.23, 7.15], [1.62, -4.82, 9.72], [-3.28, -1.89, 9.64], [-0.04, -0.02, 10.67], [0.03, -5.73, 10.83], [-0.01, -3.84, 11.84], [-4.97, -0.95, 11.76], [0.0, -3.84, 13.75], [0.0, 0.0, 13.75], [-4.98, -0.96, 13.75], [-3.32, 0.0, 13.75], [0.0, -3.84, 15.71], [-4.98, -0.96, 15.71], [0.0, 0.0, 16.76], [-3.32, 0.0, 16.76], [1.66, -4.79, 17.81], [-3.32, -1.92, 17.81], [1.66, -4.79, 19.77], [0.0, 0.0, 19.77], [-3.32, -1.92, 19.77], [-3.32, 0.0, 19.77], [1.61, -4.8, 21.7], [-3.3, -1.91, 21.72], [-0.03, -0.03, 22.69], [-3.32, -0.01, 22.92], [0.1, -3.43, 23.99], [-5.05, -1.07, 23.86], [0.07, -0.42, 26.13], [0.66, -2.02, 25.25], [-5.05, -1.39, 48.84], [-1.67, -1.4, 48.84], [-3.36, -4.32, 48.84], [-4.75, -3.17, 48.33], [-3.36, -0.77, 48.34], [-0.04, -0.45, 48.41], [-1.97, -3.17, 48.33], [1.61, -3.34, 46.4], [-3.36, -0.44, 46.4], [-0.04, -0.45, 46.36], [-1.69, -3.34, 46.4], [-0.04, -4.29, 45.83], [-5.04, -1.4, 45.84], [-1.67, -1.4, 45.84], [-3.36, -4.32, 45.84], [-0.04, -4.29, 43.86], [-5.02, -1.41, 43.86], [-1.7, -1.41, 43.86], [-3.36, -4.29, 43.86], [1.62, -3.33, 43.32], [-3.36, -0.45, 43.32], [-0.04, -0.45, 43.32], [-1.7, -3.33, 43.32], [1.62, -3.33, 41.33], [-3.36, -0.45, 41.33], [-0.04, -0.45, 41.33], [-1.7, -3.33, 41.33], [-0.04, -4.29, 40.8], [-5.02, -1.41, 40.8], [-1.7, -1.41, 40.8], [-3.36, -4.29, 40.8], [-0.04, -4.29, 38.81], [-5.02, -1.41, 38.81], [-1.7, -1.41, 38.81], [-3.36, -4.29, 38.81], [1.62, -3.33, 38.27], [-3.36, -0.45, 38.27], [-0.04, -0.45, 38.27], [-1.7, -3.33, 38.27], [1.62, -3.33, 36.28], [-3.36, -0.45, 36.28], [-0.04, -0.45, 36.28], [-1.7, -3.33, 36.28], [-0.04, -4.29, 35.75], [-5.02, -1.41, 35.75], [-1.7, -1.41, 35.75], [-3.36, -4.29, 35.75], [-0.04, -4.29, 33.76], [-5.02, -1.41, 33.76], [-1.7, -1.41, 33.76], [-3.36, -4.29, 33.76], [1.62, -3.33, 33.22], [-3.36, -0.45, 33.22], [-0.04, -0.45, 33.22], [-1.7, -3.33, 33.22], [1.63, -3.33, 31.25], [-3.36, -0.45, 31.22], [-0.04, -0.45, 31.26], [-1.71, -3.33, 31.25], [-0.04, -4.26, 30.71], [-5.04, -1.42, 30.72], [-1.68, -1.43, 30.7], [-3.36, -4.3, 30.67], [-0.02, -4.28, 28.72], [-5.02, -1.39, 28.73], [-1.7, -1.41, 28.71], [-3.39, -4.32, 28.72], [1.63, -3.32, 28.14], [-3.36, -0.45, 28.45], [-0.04, -0.46, 28.07], [-1.7, -3.33, 28.07], [-1.81, -3.47, 26.22]], "largest_force_eV_per_A": 0.025}, "notes_on_the_results": {"warnings": ["InGaO₃'s bare levels, and so the dipole, are those of its partly filled plane, and may be far from a real surface's. So may the line-up, where the crystals hardly bond.", "The slab of ZnO carries a field, by which its levels are put 0.97 eV higher at the interface than in its middle. The values are less sure for that.", "Alone, the slab of ZnO has states deep in its gap, as a face that isn't fully reconstructed does. Its bare levels, the dipole and the work may therefore be far from a real surface's, and so may the line-up where the crystals hardly bond.", "The joined cell has next to no gap in r²SCAN, so the offsets depend on how the states there are filled.", "The joined cell has rearranged, moving an atom of Ga in InGaO₃ by 1.6 Å, and another search could end elsewhere.", "Alone, the slab of ZnO has rearranged, moving an atom of O by 2.1 Å. Its bare levels are that slab's, and the work is measured against it."]}, "run_times": ["structure search with the learned potential PET-MAD and D3 (132 atoms): 533 s on 16 vCPUs (AMD EPYC).", "r²SCAN+rVV10 potentials and edges of a bulk crystal in our DFT code, 2 runs (4 to 10 atoms): 4 to 6 s each on 16 vCPUs (AMD EPYC).", "HSE06 band edges of a bulk crystal in our DFT code, 2 runs (4 to 10 atoms): 8 to 13 s each on 16 vCPUs (AMD EPYC, Intel Xeon).", "r²SCAN+rVV10 relaxation of a slab in our DFT code, 5 runs (60 to 132 atoms): 61 to 924 s each on 16 vCPUs (AMD EPYC, Intel Xeon).", "r²SCAN+rVV10 single point of a slab in our DFT code, 5 runs (60 to 132 atoms): 28 to 232 s each on 16 vCPUs (AMD EPYC)."]}